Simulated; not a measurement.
{"formula": "RaCaAs2", "space_group": "P-6m2", "property": "plasma frequency and Fermi velocity", "method": {"name": "r²SCAN+rVV10", "program": "The DFT code and BoltzTraP2 26.3.1", "known_error": "In our tests on 28 metals, its plasma frequencies missed the measured ones by 13% in the median and were mostly too high, most of all in the magnets Fe and FeSn, at 1.7 and 2.6 times the measured."}, "notes": ["The remaining notes are on the crystal's structure and ground state.", "Nearly all the compounds of Ra from which the hull is built are copies of like elements' compounds, so a missing competing phase is likelier than usual."], "caution": "Some of these results are doubtful; see the notes after them.", "structure": {"cell": {"a": 4.795, "c": 6.561}, "sites": [["Ra", "1a", 0, 0, 0], ["Ca", "1d", "1/3", "2/3", 0.5], ["As", "2i", "2/3", "1/3", 0.3086]], "relaxed_in": "r²SCAN+rVV10", "starting_structure": "a guess, made by putting other elements into another crystal's structure, with its cell estimated from like compounds, by learned potentials and a fit to DFT's volumes"}, "values": {"plasma_frequency_eV": null, "rms_fermi_velocity_1e5_m_per_s": null, "resistivity_times_mean_free_path_1e-16_ohm_m2": null}, "ground_state": {"method": "r²SCAN+rVV10", "program": "dft", "energy_above_hull_meV_per_atom": 11, "magnetic_order": "none"}, "notes_on_the_results": {"notes": ["BoltzTraP2 interpolated the bands from 320 irreducible k-points. The sums over the Fermi surface are at 300 K, without spin–orbit coupling. The plasma frequency is Drude's, unscreened. All electrons are taken to have one mean free path λ, which isn't calculated. Correlations that make electrons heavier are left out. The figures below failed a check, so they are only a guide, and aren't given as values.", "The plasma frequency is 0.15 eV in the ab plane and 0.26 along c, with a root mean square of 0.20. The root-mean-square velocity is 2.20 × 10⁵ m/s. On their own k-mesh, these sums have 0.010 states per eV and atom at the Fermi level.", "The resistivity times λ is 4300 × 10⁻¹⁶ Ω m² in the ab plane and 2200 along c, with a harmonic mean of 3200. A product of over 999 isn't given as a value, since it is only rough, and the k-mesh's noise can make it far too low.", "With under 0.02 states per eV and atom at the Fermi level the sums are unsure, since the k-meshes may miss or misjudge such small pockets of carriers. The valence and conduction bands overlap by next to nothing, if at all, so the number of carriers depends strongly on the temperature.", "A plasma frequency under 0.2 eV may be mostly the k-mesh's noise.", "The remaining notes are on the crystal's structure and ground state.", "The ground state's bands, in r²SCAN+rVV10, touch or overlap only slightly, and that functional can close a real gap."]}, "run_times": {"this_property": ["r²SCAN+rVV10 single point with band energies, 2 runs (4 atoms, 384 k-points): 30 s (bands at 56 k-points) and 44 s (bands at 144 k-points) on 4 vCPUs (Intel Xeon).", "r²SCAN+rVV10 single point with band energies, 3 runs (4 atoms, 384 k-points, bands at 320 k-points): 13 to 19 s each on 16 vCPUs (Intel Xeon), summing to 48 s.", "BoltzTraP2, band interpolation and Boltzmann transport, 3 runs (4 atoms, 3 bands): from 2 s (144 irreducible k-points) to 3 s (320 irreducible k-points) on 4 vCPUs (Intel Xeon), summing to 8 s.", "Together these used 18 vCPU-minutes."]}}